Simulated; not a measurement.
{"formula": "La9AlGe3S21", "space_group": "R3", "property": "effective masses", "method": {"name": "r²SCAN without spin–orbit coupling or phonons, as the bare bands' conductivity masses, averaged over each edge's carriers at 300 K", "program": "The DFT code and BoltzTraP2 26.3.1", "known_error": "In our tests against HSE06 with spin–orbit coupling, r²SCAN's mean masses were 8% off for the electrons of 12 semiconductors and 13% off for the holes of nine, which were mostly too light."}, "notes": ["A carrier's mass is the harmonic mean over directions.", "The distance to the next band is the least at one k-point, among the states within 0.1 eV of the edge.", "The calculated cell is nearly 3 copies of a smaller one. That folds the bands, so the next band can be the same one, brought from another wavevector.", "The remaining notes are on the crystal's structure and ground state.", "The gap in r²SCAN is typically 20 to 30% too narrow, by our tests."], "structure": {"cell": {"a": 17.906, "c": 17.609}, "sites": [["La", "9b", 0.0298, 0.8331, 0], ["La", "9b", 0.0339, 0.8474, 0.6644], ["La", "9b", 0.037, 0.8365, 0.3262], ["La", "9b", 0.1674, 0.4682, 0.4936], ["La", "9b", 0.1697, 0.4671, 0.165], ["La", "9b", 0.1799, 0.4802, 0.8321], ["Al", "3a", 0, 0, 0.4073], ["Al", "3a", 0, 0, 0.9073], ["Ge", "9b", 0.0003, 0.3302, 0.0242], ["Ge", "9b", 0.0043, 0.6695, 0.5243], ["S", "9b", 0.006, 0.3368, 0.9005], ["S", "9b", 0.0078, 0.6683, 0.4005], ["S", "9b", 0.0141, 0.4555, 0.4067], ["S", "9b", 0.0214, 0.8945, 0.8296], ["S", "9b", 0.022, 0.8966, 0.4819], ["S", "9b", 0.0243, 0.4553, 0.0733], ["S", "9b", 0.0257, 0.8791, 0.1589], ["S", "9b", 0.0258, 0.4602, 0.7409], ["S", "9b", 0.1211, 0.7698, 0.9081], ["S", "9b", 0.124, 0.0186, 0.9825], ["S", "9b", 0.1239, 0.7624, 0.2389], ["S", "9b", 0.1256, 0.7748, 0.574], ["S", "9b", 0.128, 0.0248, 0.3294], ["S", "9b", 0.1475, 0.0259, 0.658]], "relaxed_in": "r²SCAN", "starting_structure": "a guess, made by putting other elements into another crystal's structure, and relaxing or resizing it with learned potentials"}, "values": {"electron_mass_mₑ": 1.1, "electron_masses_by_direction_mₑ": {"in the ab plane": 1.4, "along c": 0.78}, "electron_density_of_states_mass_mₑ": 1.7, "effective_density_of_conduction_states_at_300_K_per_cm3": 5.3e+19, "distance_to_the_next_conduction_band_eV": 0.07, "hole_mass_mₑ": 2.0, "hole_masses_by_direction_mₑ": {"in the ab plane": 2.8, "along c": 1.3}, "hole_density_of_states_mass_mₑ": 2.0, "effective_density_of_valence_states_at_300_K_per_cm3": 7e+19, "distance_to_the_next_valence_band_eV": 0.01}, "ground_state": {"method": "r²SCAN", "program": "dft", "energy_above_hull_meV_per_atom": 0, "magnetic_order": "none"}, "run_times": {"this_property": ["r²SCAN single point with band energies, 6 runs (68 atoms, 2×2×2 k-mesh): from 23 s (bands at 3 k-points) to 37 min (bands at 320 k-points) on 16 vCPUs, summing to 78 min.", "BoltzTraP2, band interpolation and Boltzmann transport (68 atoms, 18 bands, 343 irreducible k-points): 8 s on 4 vCPUs (AMD EPYC).", "Together these used 21 vCPU-hours."]}}